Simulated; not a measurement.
{"property": "segregation of a dopant, solute or vacancy to a planar fault", "host": "AlP", "host_structure": "zinc-blende", "fault": "intrinsic stacking fault on (1 1 1)", "guest": "Cd on a site of Al, at a charge of −1", "series": ["Guests on sites of Al at the intrinsic stacking fault on (1 1 1) in zinc-blende AlP"], "definition": "A segregation energy is that of the cell with the guest at a site, less that with it at the reference, 12.3 Å from the fault's middle. A negative one means that the fault binds the guest. The cell has a uniform background of opposite charge, and no free carriers. The record is for this charge alone, which needn't be the stable one. The fault is polar: in r²SCAN an electron's potential energy steps by +0.069 eV across it, as the height rises towards the cation face. So a negative guest lies 0.069 eV higher anywhere above the fault, until free carriers screen the step. Its energies are shifted to count from the crystal on the other side, with the repeated cell's own field taken out. Every method takes r²SCAN's step, so they agree more than they otherwise would. ", "method": "r²SCAN in VASP 6.6.1, with plane waves and PAW, in a fixed periodic cell of 192 sites, in which the faults lie 25 Å apart and the guest 13.4 Å from its images. The learned potential PET-MAD, which knows no charge, relaxed 24 starts, with the guest or its neighbours pushed off each site. r²SCAN relaxed every atom, from each ideal site, shaken and without symmetry. It took the PAW files P, Al and Cd, and our own optimiser moved the atoms. Any Bader charges are critic2's, on VASP's grid, and any moments are within the PAW spheres. The plane waves had a cutoff of 350 eV, with Gaussian smearing of 0.01 eV, and energies are taken to zero width. The k-mesh was 2×2×1, shifted off Γ. Each final structure was run with and without spin, unless it had closed shells and a gap of over 0.4 eV, and the lower state kept. HSE06 and PBEsol repeated the main sites as single points on r²SCAN's structures, at 350 and 350 eV. The structures were scaled by 1.000 for PBEsol, which brings the pure host to that functional's own volume. HSE06 began from r²SCAN's spin, at the one k-point (¼, ¼, ¼) and with a coarser grid for the orbitals, and its energies add r²SCAN's change from those to its own mesh and grid. There is no spin–orbit coupling, and no vibration or temperature. Neighbours are listed out to 2.89 Å, or to 1.22 times the nearest one's distance if that is more. The clean fault's and the perfect crystal's values are from smaller cells, with their own meshes and cutoffs. VASP's warning BRMIX is harmless where it comes from starting a charged cell with neutral atoms' densities.", "known_errors": "No segregation energy has been checked against a measurement. Wider or longer cells moved ten guests' energies by 0.003 eV (3%) on average, and at most by 0.019. A search with about three times the starts, and harder shakes, changed one of 32 cases drawn at random by over 0.01 eV: an interstitial H, by 0.08. None of those guests had a lone pair. Any checks and tests that are quoted were made in another program, our DFT code, on like cells. On 33 cases in semiconductors, the two programs' segregation energies differed on average by 0.005 eV (2%) in r²SCAN and 0.004 (2%) in HSE06, and at most by 0.04 of 1.5 eV.", "segregation_energy_on_the_site_nearest_the_fault's_middle_eV": {"r2SCAN": -0.001, "HSE06": 0.003, "PBEsol": 0.013}, "agreement": "A method is within 0.01 of zero, so the sign is unsure. They span 0.014, or 247% of their mean size.", "lowest_site_near_the_fault": {"height_ang": -2.77, "segregation_energy_eV": {"r2SCAN": -0.02, "HSE06": -0.021, "PBEsol": -0.016}}, "sites": [{"height_ang": 0.4, "segregation_energy_eV": {"r2SCAN": -0.001, "HSE06": 0.003, "PBEsol": 0.013}, "r2SCAN": {"without_the_guest": {"stacking": "hexagonal", "neighbours_ang": "3 P at 2.371, 1 P at 2.377"}, "neighbours_ang": "1 P at 2.521, 3 P at 2.528", "move_off_the_site_ang": 0.03, "bader_charge_e": 0.6, "gap_on_a_mesh_that_misses_the_band_edges_eV": 1.89}}, {"height_ang": -2.77, "segregation_energy_eV": {"r2SCAN": -0.02, "HSE06": -0.021, "PBEsol": -0.016}, "r2SCAN": {"without_the_guest": {"stacking": "hexagonal", "neighbours_ang": "3 P at 2.371, 1 P at 2.377"}, "neighbours_ang": "3 P at 2.520, 1 P at 2.527", "move_off_the_site_ang": 0.0, "bader_charge_e": 0.6, "gap_on_a_mesh_that_misses_the_band_edges_eV": 1.93}}, {"height_ang": 3.56, "segregation_energy_eV": {"r2SCAN": 0.055}, "r2SCAN": {"without_the_guest": {"stacking": "cubic", "neighbours_ang": "4 P at 2.369"}, "neighbours_ang": "1 P at 2.517, 3 P at 2.524", "move_off_the_site_ang": 0.02, "bader_charge_e": 0.6, "gap_on_a_mesh_that_misses_the_band_edges_eV": 1.89}}, {"height_ang": -5.94, "segregation_energy_eV": {"r2SCAN": -0.001}, "r2SCAN": {"without_the_guest": {"stacking": "cubic", "neighbours_ang": "4 P at 2.369"}, "neighbours_ang": "3 P at 2.517, 1 P at 2.523", "move_off_the_site_ang": 0.0, "bader_charge_e": 0.6, "gap_on_a_mesh_that_misses_the_band_edges_eV": 1.98}}, {"height_ang": 9.88, "segregation_energy_eV": {"r2SCAN": 0.068}, "r2SCAN": {"without_the_guest": {"stacking": "cubic", "neighbours_ang": "4 P at 2.369"}, "neighbours_ang": "3 P at 2.518, 1 P at 2.522", "move_off_the_site_ang": 0.01, "bader_charge_e": 0.6, "gap_on_a_mesh_that_misses_the_band_edges_eV": 1.98}}, {"height_ang": -12.26, "role": "the reference", "stands_at_eV": 0.0, "r2SCAN": {"without_the_guest": {"stacking": "cubic", "neighbours_ang": "4 P at 2.369"}, "neighbours_ang": "3 P at 2.518, 1 P at 2.522", "move_off_the_site_ang": 0.01, "bader_charge_e": 0.6, "gap_on_a_mesh_that_misses_the_band_edges_eV": 2.02}}], "clean_fault_r2SCAN": {"energy_mJ_per_m2": 22.9, "expansion_along_the_normal_ang": 0.022, "volume_for_each_site_ang3": 20.5}, "perfect_crystal_r2SCAN": {"space_group": "F-43m (216)", "unstrained_cell_to_which_the_indices_refer": {"a_ang": 5.472, "b_ang": 5.472, "c_ang": 5.472, "alpha": 90.0, "beta": 90.0, "gamma": 90.0}, "bulk_modulus_at_fixed_shape_and_sites_GPa": 91, "unstrained_gap_on_its_own_denser_mesh_eV": 1.92}, "structures_r2SCAN": {"about": "The atoms are those nearest the guest, in Å from it, with z along the fault's normal.", "cell_ang": [[11.608, -6.702, 0.0], [0.0, 13.404, 0.0], [0.0, 0.0, 25.297]], "at_a_height_of_0.4_ang": ["Cd 0.000 0.000 0.000", "P 0.000 -0.001 2.521", "P -2.056 -1.187 -0.870", "P 0.000 2.373 -0.870", "P 2.055 -1.187 -0.870", "Al 0.000 2.230 3.171", "Al -1.932 -1.117 3.171", "Al 1.933 -1.118 3.171", "Al 1.924 3.375 -0.041", "Al 3.886 -0.022 -0.041", "Al -1.961 -3.355 -0.040", "Al 1.962 -3.354 -0.041", "Al -3.886 -0.022 -0.040", "Al -1.924 3.376 -0.040", "Al -1.953 -1.127 -3.197", "Al 1.955 -1.127 -3.197", "Al 0.001 2.257 -3.197", "P 0.001 0.002 -3.973"], "at_the_reference": ["Cd 0.000 0.000 0.000", "P -2.052 1.186 -0.846", "P 2.055 1.184 -0.845", "P 0.003 -2.372 -0.846", "P 0.002 0.001 2.522", "Al -1.928 -1.113 3.181", "Al -3.883 0.020 -0.020", "Al -1.922 -3.375 -0.021", "Al 1.932 -1.113 3.181", "Al -1.957 3.355 -0.020", "Al 0.002 2.229 3.181", "Al 1.963 3.353 -0.021", "Al 1.928 -3.375 -0.021", "Al 3.888 0.020 -0.021", "Al -1.957 1.130 -3.166", "Al 1.964 1.130 -3.166", "Al 0.004 -2.265 -3.167"]}, "run_times": ["r²SCAN relaxation of the perfect crystal, in VASP (2 atoms): 87 s on 16 vCPUs (Intel Xeon).", "r²SCAN relaxation of a fault, with single points of it and of the perfect crystal, in VASP, 2 runs (16 to 28 atoms): 332 to 987 s each on 32 vCPUs (AMD EPYC, Intel Xeon).", "a search of a guest's sites and forms on the learned potential PET-MAD (192 atoms): 110 s on 16 vCPUs (AMD EPYC).", "r²SCAN runs of the wide cell without a guest, in VASP, 2 runs (192 atoms): 537 to 2,170 s each on 32 vCPUs (AMD EPYC).", "r²SCAN relaxation and single point of a guest at one site, in VASP, 6 runs (192 atoms): 1,321 to 1,849 s each on 32 vCPUs (AMD EPYC, Intel Xeon).", "HSE06 single points on r²SCAN's structures, in VASP, 3 runs (192 atoms): 1,177 to 1,253 s each on 32 vCPUs (AMD EPYC, Intel Xeon).", "PBEsol search for the perfect crystal's volume, in VASP (2 atoms): 7 s on 16 vCPUs (Intel Xeon).", "PBEsol single points on r²SCAN's structures, in VASP, 3 runs (192 atoms): 179 to 276 s each on 32 vCPUs (AMD EPYC)."]}